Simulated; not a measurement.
{"formula": "La3WC3", "space_group": "Cmcm", "property": "orbital make-up of the electronic states", "method": {"name": "r²SCAN, with Löwdin's projections of the states", "program": "our DFT code", "known_error": "In our tests on 61 crystals, our DFT code and VASP agreed within 0.05 eV on a centre and 1 point on a share nine times in ten, but another choice of orbitals often changes a share by 10 to 60% of itself, and typically moves a centre by 0.1 eV, or by 0.3 for an early metal's d and 0.7 for a metal's p."}, "notes": ["Our DFT code projects the states on free atoms' orbitals, made orthogonal by Löwdin's method, and our own script averages over energy, so counts and shares are approximate.", "A shell's centre is the mean energy of the middle 80% of its filled states, over all its element's atoms, and its marks are the means around their 10% and 90% points. Its count includes its share of the bonds, so a formally empty shell has one too.", "Energies are from the Fermi level, and states are counted down to −12 eV, or −17 for La 5d, W 5d and C 2p. A shell may have gaps between its marks, so its centre is a mean and needn't be a level. Weight in a distant band can pull a mark far out, and the centre too.", "Densities of states are of both spins, and are converged to about 5%, except beside narrow peaks and in dips. Those at the Fermi level are averaged over about 0.1 eV, so beside a steep edge they take in its tail.", "The rest of the states lies in shells that aren't named, such as most elements' outer s, or in no orbital, as between the atoms. Most metals' empty p shells aren't projected on, so their neighbours' counts and shares take in part of that weight.", "The d shell of La is wide enough to take in part of the neighbours' states, so its weight in the filled states and at the Fermi level can be too high.", "The f shell of La is empty in the free atom, so its count is mixed in from other states, and its weight in the filled states and at the Fermi level depends much on the projection.", "These states are calculated without spin–orbit coupling, which would split W 5d."], "values": {"filled_shells": {"La 5d": {"electrons_per_atom": 1.9, "centre_eV": null, "lower_mark_eV": null, "upper_mark_eV": -0.7}, "La 4f": {"electrons_per_atom": 0.2, "centre_eV": -2.06, "lower_mark_eV": -5.8, "upper_mark_eV": -0.7}, "W 5d": {"electrons_per_atom": 4.6, "centre_eV": null, "lower_mark_eV": null, "upper_mark_eV": -1.3}, "C 2p": {"electrons_per_atom": 3.2, "centre_eV": -2.37, "lower_mark_eV": -3.6, "upper_mark_eV": -1.2}}, "states_at_the_fermi_level_per_eV_per_atom": 0.26, "mean_states_per_eV_per_atom_in_ranges_from_the_fermi_level": {"−1.5 to 0 eV": 0.51, "−0.3 to 0 eV": 0.23, "0 to 0.3 eV": 0.36, "0 to 1.5 eV": 0.59}, "shares_at_the_fermi_level_percent": {"La 5d": 63, "W 5d": 13, "C 2p": 11, "La 4f": 5, "the rest": 7}, "states_at_the_fermi_level_per_eV_per_atom_of_its_element": {"La 5d": 0.38, "La 4f": 0.032, "W 5d": 0.24, "C 2p": 0.069}}, "structure": {"cell": {"a": 9.09, "b": 11.055, "c": 5.623}, "sites": [["La", "4c", 0, 0.1132, 0.25], ["La", "8g", 0.2047, 0.3831, 0.25], ["W", "4c", 0, 0.6957, 0.25], ["C", "4c", 0, 0.8749, 0.25], ["C", "8g", 0.1954, 0.6199, 0.25]], "relaxed_in": "r²SCAN", "starting_structure": "a guess, made by putting other elements into a structure that a learned potential had relaxed, and scaling its cell"}, "ground_state": {"method": "r²SCAN", "program": "our DFT code", "energy_above_hull_meV_per_atom": 18, "magnetic_order": "none"}, "notes_on_the_results": {"notes": ["Part of La 5d lies far down, among the s bands, which pull its lower mark down to −8.4 eV, and can pull its centre too, which comes out at −2.62 eV, so neither is given as a value.", "Part of W 5d lies far down, among the s bands, which pull its lower mark down to −7.5 eV, and can pull its centre too, which comes out at −2.90 eV, so neither is given as a value.", "Within 1.5 eV of the Fermi level the density of states, per eV and atom and averaged over about 0.1 eV, is highest (1.36) at −1.40 eV. It stays above half of that from −2.28 to −1.07 eV, which reaches beyond those 1.5 eV. Within 1.5 eV of the Fermi level it is lowest (0.15) at −0.65 eV."]}, "run_times": {"this_property": ["Our DFT code, r²SCAN single point with density of states (14 atoms, 175 k-points, 1,200-point k-mesh for the density of states): 41 s on 16 vCPUs (AMD EPYC)."]}}